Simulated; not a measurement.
{"formula": "Y3GaC", "space_group": "Imma", "property": "orbital make-up of the electronic states", "method": {"name": "r²SCAN, with Löwdin's projections of the states", "program": "our DFT code", "known_error": "In our tests on 61 crystals, our DFT code and VASP agreed within 0.05 eV on a centre and 1 point on a share nine times in ten, but another choice of orbitals often changes a share by 10 to 60% of itself, and typically moves a centre by 0.1 eV, or by 0.3 for an early metal's d and 0.7 for a metal's p."}, "notes": ["Our DFT code projects the states on free atoms' orbitals, made orthogonal by Löwdin's method, and our own script averages over energy, so counts and shares are approximate.", "A shell's centre is the mean energy of the middle 80% of its filled states, over all its element's atoms, and its marks are the means around their 10% and 90% points. Its count includes its share of the bonds, so a formally empty shell has one too.", "Energies are from the Fermi level, and states are counted down to −17 eV. A shell may have gaps between its marks, so its centre is a mean and needn't be a level. Weight in a distant band can pull a mark far out, and the centre too.", "Densities of states are of both spins, and are converged to about 5%, except beside narrow peaks and in dips. Those at the Fermi level are averaged over about 0.1 eV, so beside a steep edge they take in its tail.", "The rest of the states lies in shells that aren't named, such as most elements' outer s, or in no orbital, as between the atoms. Most metals' empty p shells aren't projected on, so their neighbours' counts and shares take in part of that weight.", "The d shell of Y is wide enough to take in part of the neighbours' states, so its weight in the filled states and at the Fermi level can be too high."], "structure": {"cell": {"a": 6.868, "b": 9.672, "c": 6.847}, "sites": [["Y", "4e", 0, 0.25, 0.0572], ["Y", "8g", 0.25, 0.5292, 0.25], ["Ga", "4e", 0, 0.25, 0.5051], ["C", "4a", 0, 0, 0]], "relaxed_in": "r²SCAN", "starting_structure": "a guess, made by putting other elements into another crystal's structure, and relaxing or resizing it with learned potentials"}, "values": {"filled_shells": {"Y 4d": {"electrons_per_atom": 1.9, "centre_eV": null, "lower_mark_eV": null, "upper_mark_eV": -0.6}, "Ga 4s": {"electrons_per_atom": 1.2, "centre_eV": -5.87, "lower_mark_eV": -6.3, "upper_mark_eV": -4.8}, "Ga 4p": {"electrons_per_atom": 2.7, "centre_eV": -1.26, "lower_mark_eV": -2.8, "upper_mark_eV": -0.6}, "C 2p": {"electrons_per_atom": 3.4, "centre_eV": -2.0, "lower_mark_eV": -3.3, "upper_mark_eV": -0.9}}, "states_at_the_fermi_level_per_eV_per_atom": 0.068, "mean_states_per_eV_per_atom_in_ranges_from_the_fermi_level": {"−1.5 to 0 eV": 0.86, "−0.3 to 0 eV": 0.07, "0 to 0.3 eV": 0.13, "0 to 1.5 eV": 0.51}, "shares_at_the_fermi_level_percent": {"Y 4d": 76, "Ga 4p": 17, "C 2p": 3, "the rest": 4}, "states_at_the_fermi_level_per_eV_per_atom_of_its_element": {"Y 4d": 0.085, "Ga 4s": 0.002, "Ga 4p": 0.058, "C 2p": 0.01}}, "ground_state": {"method": "r²SCAN", "program": "our DFT code", "energy_above_hull_meV_per_atom": 0, "magnetic_order": "none"}, "notes_on_the_results": {"notes": ["Part of Y 4d lies far down, among the s bands, which pull its lower mark down to −6.7 eV, and can pull its centre too, which comes out at −1.98 eV, so neither is given as a value.", "Within 1.5 eV of the Fermi level the density of states, per eV and atom and averaged over about 0.1 eV, is highest (1.40) at −0.85 eV. It stays above half of that from −1.63 to −0.53 eV, which reaches beyond those 1.5 eV. Within 1.5 eV of the Fermi level it is lowest (0.053) at −0.10 eV."]}, "run_times": {"this_property": ["Our DFT code, r²SCAN single point with density of states (10 atoms, 8×8×8 k-mesh, 14×14×14 k-mesh for the density of states): 31 s on 16 vCPUs (AMD EPYC)."]}}